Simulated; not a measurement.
{"material": "I4₁/a SrMoO₄(101) on R3m MoS₂(0001)", "family": "junctions of semiconductors and insulators", "design": {"substrate": "MoS2 R3m", "film": "SrMoO4", "fit": 1}, "method": "One abrupt interface between two stoichiometric slabs in vacuum, at 0 K, with the film strained to the substrate. Indices are on the axes of each space group's standard setting. Each crystal was relaxed beforehand in r²SCAN+rVV10 in VASP. The learned potential PET-MAD ranked its faces and endings, and with D3 chose the arrangement, and but for magnetic metals and some other magnets set the film's thinning and inner displacements and each slab's far face, which DFT holds as they are. r²SCAN+rVV10 in our DFT code (PAW, 480 eV, dipole correction) relaxed up to 6 Å on each side of the interface, and the same atoms of each slab alone, for up to three pairs of endings. The values are those of the pair with the highest work of separation less the cost of its two cuts, which is the potential's less what the bare slabs gain in DFT. Band edges are those of the unstrained bulk crystals in HSE06, plus any spin–orbit shift from r²SCAN in VASP, lined up by the atoms' potentials in each slab's middle, and followed to the interface along any field there.", "check_against_measurements": {"summary": "The valence offsets were compared with published measurements on 103 pairs, whatever face was measured, and the conduction offsets on 40, many of them derived from measured gaps. They were 0.91 and 0.93 eV off (root mean square). Half of the valence offsets were within 0.38 eV, but 19 missed by over 1 eV, and the worst by 3.9 eV. Sorted afterwards, those with a face that is said to be made neutral by a partly filled plane, or with a warning of a field, did no better than predicting no change, and those with a gap of over 6 eV were about 1.2 eV off. The work and the dipole are unchecked. About a fifth of the library was added after this comparison: most of its magnets, ordered alloys and semimetals, every crystal of over 24 atoms, and those with Pr, Nd or a noble gas.", "properties": {"valence offset": {"bar": "missed, with a mean error in a change of 0.92 eV, against a bar of 0.35 and 1.76 for predicting no change", "least_change_taken_as_resolved": "0.95 eV"}, "conduction offset": {"bar": "missed, with a mean error in a change of 0.70 eV, against a bar of 0.35 and 1.42 for predicting no change", "least_change_taken_as_resolved": "0.95 eV"}}}, "known_limit": "Our DFT code often warns that a k-mesh, which is shifted off Γ, lacks the crystal's symmetry. For 107 bulk crystals with that warning, the HSE06 gaps were within 0.1 eV of VASP's. Its effect on the slabs is untested.", "warnings": ["Nothing tests how far the two crystals would react in time, or whether this interface could be grown. Other faces, endings or oxygen contents can give very different values."], "substrate": {"formula": "MoS2", "space_group": "R3m", "lattice_lengths_A": [3.178, 3.178, 18.608], "face": "(0001)", "cells_in_the_ending": 1, "outer_planes_before_relaxing": "S, Mo at 1.6 Å", "on_the_relaxed_bare_face": "each element's outermost atom lies at a depth of 0.0 Å for S and 1.6 Å for Mo", "hse06_gap_eV": 1.41, "r2scan_rvv10_gap_without_spin_orbit_coupling_eV": 1.02, "spin_orbit_coupling_included": true, "bare_ionisation_energy_eV": 5.74, "bare_electron_affinity_eV": 4.33}, "film": {"formula": "SrMoO4", "space_group": "I4_1/a", "lattice_lengths_A": [5.392, 5.392, 11.893], "face": "(101)", "cells_in_the_ending": 1, "outer_planes_before_relaxing": "SrO, O at 0.5 Å, O at 0.9 Å, MoO at 1.4 Å", "on_the_relaxed_bare_face": "each element's outermost atom lies at a depth of 0.0 Å for O, 0.3 Å for Sr and 1.2 Å for Mo", "note": "The lattice lengths are the unstrained crystal's, and the bare levels the strained film's.", "hse06_gap_eV": 5.18, "r2scan_rvv10_gap_without_spin_orbit_coupling_eV": 4.1, "spin_orbit_coupling_included": true, "bare_ionisation_energy_eV": 6.68, "bare_electron_affinity_eV": 1.5}, "fit": "2 cells of SrMoO₄(101) on 8 of MoS₂(0001), with [010] along [10-10], in 70.0 Å² and 192 atoms; the film is strained by +2.1% and −2.7% in the plane and +0.3% along its normal", "values": {"valence_offset_eV": -1.26, "conduction_offset_eV": 2.51, "work_of_separation_J_per_m2": 0.32, "shortest_distance_across_A": 2.81, "interface_dipole_eV": -0.31, "alignment": "straddling (type I), with the lower conduction edge in MoS₂ and the higher valence edge in MoS₂"}, "standard_errors": {}, "definitions": {"valence_offset_eV": "The film's valence edge less the substrate's.", "conduction_offset_eV": "The film's conduction edge less the substrate's.", "work_of_separation_J_per_m2": "The energy to part the interface into two relaxed slabs, with the film still strained.", "shortest_distance_across_A": "The shortest distance between an atom of the substrate and one of the film.", "interface_dipole_eV": "How far joining raises the film's levels against the substrate's, from where a common vacuum level puts them."}, "search": ["the learned potential PET-MAD, with D3's dispersion, relaxed 32 placings, and has a work of separation of 0.44 J/m² for this one", "MoS₂ ends, before relaxing and in one cell of its face, in S, Mo at 1.6 Å", "SrMoO₄ ends, before relaxing and in one cell of its face, in SrO, O at 0.5 Å, O at 0.9 Å, MoO at 1.4 Å"], "other_endings": [], "bonding": "shortest distance across 2.81 Å (O–S, the film's atom first); contacts within 1.17 times their covalent radii and 0.7 Å of both atoms' shortest: Sr–S 4.3 per nm² at 3.21–3.45 Å", "structure": {"cell_A": [[0.0, 5.504, 0.0], [-12.71, 0.0, 0.0], [0.0, 0.0, 56.0]], "symbols": "S Mo S S Mo S S Mo S S Mo S S Mo S S Mo S S Mo S S Mo S S Mo S S Mo S S Mo S S Mo S S Mo S S Mo S S Mo S S Mo S S Mo S S Mo S S Mo S S Mo S S Mo S S Mo S S Mo S S Mo S S Mo S S Mo S S Mo S S Mo S S Mo S S Mo S S Mo S S Mo S Sr O O O Mo O O Mo O O O Sr Sr O O O Mo O O Mo O O O Sr Sr O O O Mo O O Mo O O O Sr Sr O O O Mo O O Mo O O O Sr Sr O O O Mo O O Mo O O O Sr Sr O O O Mo O O Mo O O O Sr Sr O O O Mo O O Mo O O O Sr Sr O O O Mo O O Mo O O O Sr", "substrate_atoms": 96, "positions_from_the_learned_potential_A": [[-7.95, 0.93, 6.61], [-7.95, 2.76, 8.17], [-7.95, 0.93, 9.72], [-9.53, 0.0, 12.75], [-9.53, 1.83, 14.31], [-9.53, 0.0, 15.86], [-9.53, 1.83, 18.96], [-7.94, 0.92, 20.51], [-9.53, 1.83, 22.07], [-7.93, 0.89, 25.11], [-7.93, 2.73, 26.67], [-7.95, 0.89, 28.23], [-9.53, 3.68, 6.61], [-9.54, 0.01, 8.17], [-9.53, 3.68, 9.72], [-11.12, 2.75, 12.75], [-11.12, 4.59, 14.31], [-11.12, 2.75, 15.86], [-11.12, 4.59, 18.96], [-9.53, 3.67, 20.51], [-11.12, 4.59, 22.07], [-9.51, 3.65, 25.09], [-9.53, 5.48, 26.65], [-9.55, 3.64, 28.19], [-4.77, 0.93, 6.61], [-4.77, 2.76, 8.17], [-4.77, 0.93, 9.72], [-6.36, 0.0, 12.75], [-6.36, 1.83, 14.31], [-6.36, 0.0, 15.86], [-6.36, 1.83, 18.96], [-4.77, 0.92, 20.51], [-6.36, 1.83, 22.07], [-4.78, 0.9, 25.09], [-4.77, 2.72, 26.65], [-4.75, 0.89, 28.21], [-6.36, 3.68, 6.61], [-6.36, 0.01, 8.17], [-6.36, 3.68, 9.72], [-7.94, 2.75, 12.75], [-7.94, 4.59, 14.31], [-7.94, 2.75, 15.86], [-7.94, 4.59, 18.96], [-6.36, 3.67, 20.51], [-7.94, 4.59, 22.07], [-6.35, 3.65, 25.11], [-6.35, 5.47, 26.67], [-6.34, 3.64, 28.23], [-1.59, 0.93, 6.61], [-1.59, 2.76, 8.17], [-1.59, 0.93, 9.72], [-3.18, 0.0, 12.75], [-3.18, 1.83, 14.31], [-3.18, 0.0, 15.86], [-3.18, 1.83, 18.96], [-1.59, 0.92, 20.51], [-3.18, 1.83, 22.07], [-1.59, 0.89, 25.05], [-1.57, 2.72, 26.6], [-1.57, 0.9, 28.15], [-3.18, 3.68, 6.61], [-3.18, 0.01, 8.17], [-3.18, 3.68, 9.72], [-4.77, 2.75, 12.75], [-4.77, 4.59, 14.31], [-4.77, 2.75, 15.86], [-4.77, 4.59, 18.96], [-3.18, 3.67, 20.51], [-4.77, 4.59, 22.07], [-3.2, 3.64, 25.08], [-3.17, 5.49, 26.62], [-3.16, 3.64, 28.16], [-11.12, 0.93, 6.61], [-11.12, 2.76, 8.17], [-11.12, 0.93, 9.72], [-0.0, 0.0, 12.75], [-0.0, 1.83, 14.31], [-12.71, 0.0, 15.86], [-0.0, 1.83, 18.96], [-11.12, 0.92, 20.51], [-12.71, 1.83, 22.07], [-11.1, 0.89, 25.07], [-11.13, 2.73, 26.62], [-11.14, 0.9, 28.17], [-0.0, 3.68, 6.61], [-0.0, 0.01, 8.17], [-0.0, 3.68, 9.72], [-1.59, 2.75, 12.75], [-1.59, 4.59, 14.31], [-1.59, 2.75, 15.86], [-1.59, 4.59, 18.96], [-0.0, 3.67, 20.51], [-1.59, 4.59, 22.07], [-12.7, 3.65, 25.05], [-0.0, 5.47, 26.6], [-0.0, 3.65, 28.17], [-8.56, 4.62, 49.08], [-4.04, 0.23, 49.39], [-6.25, 4.02, 48.98], [-7.23, 1.21, 48.46], [-4.82, 4.68, 48.21], [-3.74, 3.29, 47.89], [-8.73, 3.18, 47.13], [-7.52, 1.89, 46.88], [-5.22, 5.5, 46.68], [-6.12, 2.7, 46.15], [-8.06, 0.57, 45.81], [-3.81, 1.9, 45.65], [-6.42, 4.64, 44.45], [-8.5, 3.16, 44.34], [-4.07, 3.88, 43.97], [-4.97, 1.12, 43.55], [-9.03, 1.9, 43.21], [-7.84, 0.6, 42.92], [-6.55, 3.17, 42.29], [-5.36, 1.88, 41.99], [-9.42, 2.66, 41.65], [-3.96, 2.65, 41.24], [-5.89, 0.62, 40.86], [-7.97, 4.64, 40.75], [-4.25, 4.64, 39.53], [-6.33, 3.16, 39.42], [-8.26, 1.13, 39.05], [-9.16, 3.88, 38.63], [-6.86, 1.9, 38.29], [-5.68, 0.6, 37.99], [-4.38, 3.17, 37.36], [-9.55, 4.63, 37.07], [-7.25, 2.66, 36.73], [-8.15, 5.4, 36.31], [-3.74, 0.6, 35.98], [-5.82, 4.63, 35.78], [-8.44, 1.87, 34.6], [-4.17, 3.17, 34.48], [-6.14, 1.08, 34.13], [-7.02, 3.8, 33.65], [-4.73, 1.88, 33.39], [-9.87, 3.32, 33.11], [-8.53, 0.48, 32.38], [-7.4, 4.62, 32.1], [-5.02, 2.59, 31.82], [-5.97, 5.3, 31.35], [-8.11, 3.52, 30.93], [-10.0, 1.9, 31.06], [-2.21, 1.87, 49.08], [-10.39, 2.98, 49.39], [-12.61, 1.27, 48.98], [-0.88, 3.96, 48.46], [-11.18, 1.93, 48.21], [-10.1, 0.54, 47.89], [-2.37, 0.43, 47.13], [-1.16, 4.64, 46.88], [-11.58, 2.75, 46.68], [-12.47, 5.45, 46.15], [-1.7, 3.33, 45.81], [-10.16, 4.66, 45.65], [-0.06, 1.89, 44.45], [-2.14, 0.41, 44.34], [-10.43, 1.13, 43.97], [-11.33, 3.88, 43.55], [-2.67, 4.65, 43.21], [-1.49, 3.35, 42.92], [-0.19, 0.42, 42.29], [-11.72, 4.63, 41.99], [-3.07, 5.41, 41.65], [-10.32, 5.4, 41.24], [-12.25, 3.37, 40.86], [-1.62, 1.89, 40.75], [-10.61, 1.89, 39.53], [-12.68, 0.41, 39.42], [-1.91, 3.88, 39.05], [-2.81, 1.12, 38.63], [-0.51, 4.65, 38.29], [-12.03, 3.35, 37.99], [-10.74, 0.42, 37.36], [-3.2, 1.88, 37.07], [-0.9, 5.41, 36.73], [-1.8, 2.65, 36.31], [-10.1, 3.35, 35.97], [-12.17, 1.87, 35.79], [-2.08, 4.62, 34.61], [-10.51, 0.4, 34.48], [-12.48, 3.82, 34.11], [-0.66, 1.06, 33.69], [-11.07, 4.62, 33.37], [-3.54, 0.58, 33.16], [-2.15, 3.24, 32.4], [-1.03, 1.87, 32.13], [-11.38, 5.35, 31.81], [-12.32, 2.51, 31.34], [-1.79, 0.74, 31.02], [-3.68, 4.66, 31.12]], "relaxed_positions_A": [[-7.95, 0.93, 6.61], [-7.95, 2.76, 8.17], [-7.95, 0.93, 9.72], [-9.53, 0.0, 12.75], [-9.53, 1.83, 14.31], [-9.53, 0.0, 15.86], [-9.53, 1.83, 18.96], [-7.94, 0.92, 20.51], [-9.53, 1.83, 22.07], [-7.93, 0.91, 25.16], [-7.94, 2.74, 26.71], [-7.95, 0.9, 28.27], [-9.53, 3.68, 6.61], [-9.54, 0.01, 8.17], [-9.53, 3.68, 9.72], [-11.12, 2.75, 12.75], [-11.12, 4.59, 14.31], [-11.12, 2.75, 15.86], [-11.12, 4.59, 18.96], [-9.53, 3.67, 20.51], [-11.12, 4.59, 22.07], [-9.51, 3.66, 25.14], [-9.53, 5.49, 26.69], [-9.56, 3.65, 28.24], [-4.77, 0.93, 6.61], [-4.77, 2.76, 8.17], [-4.77, 0.93, 9.72], [-6.36, 0.0, 12.75], [-6.36, 1.83, 14.31], [-6.36, 0.0, 15.86], [-6.36, 1.83, 18.96], [-4.77, 0.92, 20.51], [-6.36, 1.83, 22.07], [-4.78, 0.9, 25.15], [-4.77, 2.74, 26.7], [-4.74, 0.9, 28.26], [-6.36, 3.68, 6.61], [-6.36, 0.01, 8.17], [-6.36, 3.68, 9.72], [-7.94, 2.75, 12.75], [-7.94, 4.59, 14.31], [-7.94, 2.75, 15.86], [-7.94, 4.59, 18.96], [-6.36, 3.67, 20.51], [-7.94, 4.59, 22.07], [-6.36, 3.66, 25.16], [-6.35, 5.48, 26.72], [-6.35, 3.65, 28.28], [-1.59, 0.93, 6.61], [-1.59, 2.76, 8.17], [-1.59, 0.93, 9.72], [-3.18, 0.0, 12.75], [-3.18, 1.83, 14.31], [-3.18, 0.0, 15.86], [-3.18, 1.83, 18.96], [-1.59, 0.92, 20.51], [-3.18, 1.83, 22.07], [-1.59, 0.9, 25.09], [-1.57, 2.74, 26.65], [-1.56, 0.91, 28.19], [-3.18, 3.68, 6.61], [-3.18, 0.01, 8.17], [-3.18, 3.68, 9.72], [-4.77, 2.75, 12.75], [-4.77, 4.59, 14.31], [-4.77, 2.75, 15.86], [-4.77, 4.59, 18.96], [-3.18, 3.67, 20.51], [-4.77, 4.59, 22.07], [-3.19, 3.65, 25.13], [-3.17, 5.5, 26.67], [-3.15, 3.65, 28.22], [-11.12, 0.93, 6.61], [-11.12, 2.76, 8.17], [-11.12, 0.93, 9.72], [0.0, 0.0, 12.75], [0.0, 1.83, 14.31], [-12.71, 0.0, 15.86], [0.0, 1.83, 18.96], [-11.12, 0.92, 20.51], [-12.71, 1.83, 22.07], [-11.1, 0.9, 25.12], [-11.12, 2.74, 26.66], [-11.14, 0.91, 28.22], [-0.0, 3.68, 6.61], [-0.0, 0.01, 8.17], [-0.0, 3.68, 9.72], [-1.59, 2.75, 12.75], [-1.59, 4.59, 14.31], [-1.59, 2.75, 15.86], [-1.59, 4.59, 18.96], [0.0, 3.67, 20.51], [-1.59, 4.59, 22.07], [-12.7, 3.65, 25.09], [0.0, 5.49, 26.65], [-0.0, 3.66, 28.21], [-8.56, 4.63, 49.08], [-4.03, 0.24, 49.39], [-6.25, 4.03, 48.98], [-7.22, 1.22, 48.46], [-4.81, 4.7, 48.21], [-3.73, 3.3, 47.88], [-8.72, 3.19, 47.13], [-7.51, 1.91, 46.88], [-5.21, 5.51, 46.68], [-6.11, 2.72, 46.15], [-8.05, 0.59, 45.81], [-3.8, 1.92, 45.65], [-6.41, 4.65, 44.45], [-8.49, 3.17, 44.34], [-4.07, 3.9, 43.97], [-4.97, 1.14, 43.55], [-9.02, 1.91, 43.21], [-7.84, 0.61, 42.91], [-6.54, 3.19, 42.29], [-5.36, 1.9, 41.99], [-9.41, 2.67, 41.65], [-3.96, 2.66, 41.24], [-5.89, 0.63, 40.86], [-7.96, 4.66, 40.75], [-4.25, 4.65, 39.53], [-6.32, 3.17, 39.42], [-8.26, 1.15, 39.05], [-9.15, 3.89, 38.63], [-6.86, 1.91, 38.29], [-5.67, 0.61, 37.99], [-4.38, 3.19, 37.36], [-9.54, 4.65, 37.07], [-7.25, 2.67, 36.73], [-8.14, 5.42, 36.31], [-3.75, 0.63, 35.96], [-5.81, 4.64, 35.81], [-8.43, 1.88, 34.64], [-4.18, 3.21, 34.46], [-6.14, 1.08, 34.12], [-7.0, 3.79, 33.62], [-4.73, 1.89, 33.4], [-9.85, 3.35, 33.14], [-8.52, 0.46, 32.4], [-7.41, 4.59, 32.08], [-5.01, 2.56, 31.8], [-6.0, 5.28, 31.3], [-8.13, 3.5, 30.9], [-10.02, 1.9, 31.17], [-2.2, 1.88, 49.08], [-10.39, 3.0, 49.39], [-12.6, 1.28, 48.98], [-0.87, 3.97, 48.46], [-11.17, 1.94, 48.21], [-10.09, 0.55, 47.88], [-2.37, 0.44, 47.13], [-1.15, 4.66, 46.88], [-11.57, 2.76, 46.68], [-12.47, 5.47, 46.15], [-1.7, 3.34, 45.81], [-10.16, 4.67, 45.65], [-0.06, 1.9, 44.45], [-2.13, 0.42, 44.34], [-10.42, 1.15, 43.97], [-11.32, 3.89, 43.55], [-2.67, 4.66, 43.21], [-1.48, 3.37, 42.91], [-0.19, 0.44, 42.29], [-11.71, 4.65, 41.99], [-3.06, 5.42, 41.65], [-10.31, 5.42, 41.24], [-12.24, 3.38, 40.86], [-1.61, 1.91, 40.75], [-10.6, 1.9, 39.53], [-12.68, 0.42, 39.42], [-1.9, 3.9, 39.05], [-2.8, 1.14, 38.63], [-0.5, 4.66, 38.29], [-12.03, 3.37, 37.99], [-10.73, 0.44, 37.36], [-3.19, 1.9, 37.07], [-0.89, 5.42, 36.73], [-1.79, 2.66, 36.31], [-10.1, 3.38, 35.96], [-12.16, 1.89, 35.81], [-2.07, 4.63, 34.65], [-10.52, 0.44, 34.46], [-12.47, 3.82, 34.1], [-0.64, 1.04, 33.66], [-11.06, 4.63, 33.38], [-3.52, 0.6, 33.18], [-2.14, 3.23, 32.42], [-1.04, 1.85, 32.12], [-11.37, 5.32, 31.8], [-12.34, 2.5, 31.3], [-1.82, 0.74, 30.99], [-3.69, 4.65, 31.22]], "largest_force_eV_per_A": 0.078}, "run_times": ["structure search with the learned potential PET-MAD and D3 (192 atoms): 293 s on 16 vCPUs (AMD EPYC).", "r²SCAN+rVV10 potentials and edges of a bulk crystal in our DFT code, 2 runs (3 to 12 atoms): 9 to 10 s each on 16 vCPUs (AMD EPYC, Intel Xeon).", "HSE06 band edges of a bulk crystal in our DFT code, 2 runs (3 to 12 atoms): 11 to 17 s each on 16 vCPUs (AMD EPYC).", "r²SCAN+rVV10 relaxation of a slab in our DFT code, 3 runs (96 to 192 atoms): 47 to 1,282 s each on 16 vCPUs (Intel Xeon).", "r²SCAN+rVV10 single point of a slab in our DFT code, 3 runs (96 to 192 atoms): 39 to 493 s each on 16 vCPUs (AMD EPYC, Intel Xeon)."]}